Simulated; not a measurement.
{"material": "P2₁2₁2₁ Ag₂GeO₃(001) on Pmmm KAuO₂(011)", "family": "junctions of semiconductors and insulators", "design": {"substrate": "KAuO2", "film": "Ag2GeO3", "fit": 1}, "method": "One abrupt interface between two stoichiometric slabs in vacuum, at 0 K, with the film strained to the substrate. Indices are on the axes of each space group's standard setting. Each crystal was relaxed beforehand in r²SCAN+rVV10 in VASP. The learned potential PET-MAD ranked its faces and endings, and with D3 chose the arrangement, and but for magnetic metals and some other magnets set the film's thinning and inner displacements and each slab's far face, which DFT holds as they are. r²SCAN+rVV10 in our DFT code (PAW, 480 eV, dipole correction) relaxed up to 6 Å on each side of the interface, and the same atoms of each slab alone, for up to three pairs of endings. The values are those of the pair with the highest work of separation less the cost of its two cuts, which is the potential's less what the bare slabs gain in DFT. Band edges are those of the unstrained bulk crystals in HSE06, plus any spin–orbit shift from r²SCAN in VASP, lined up by the atoms' potentials in each slab's middle, and followed to the interface along any field there.", "check_against_measurements": {"summary": "The valence offsets were compared with published measurements on 103 pairs, whatever face was measured, and the conduction offsets on 40, many of them derived from measured gaps. They were 0.91 and 0.93 eV off (root mean square). Half of the valence offsets were within 0.38 eV, but 19 missed by over 1 eV, and the worst by 3.9 eV. Sorted afterwards, those with a face that is said to be made neutral by a partly filled plane, or with a warning of a field, did no better than predicting no change, and those with a gap of over 6 eV were about 1.2 eV off. The work and the dipole are unchecked. About a fifth of the library was added after this comparison: most of its magnets, ordered alloys and semimetals, every crystal of over 24 atoms, and those with Pr, Nd or a noble gas.", "properties": {"valence offset": {"bar": "missed, with a mean error in a change of 0.92 eV, against a bar of 0.35 and 1.76 for predicting no change", "least_change_taken_as_resolved": "0.95 eV"}, "conduction offset": {"bar": "missed, with a mean error in a change of 0.70 eV, against a bar of 0.35 and 1.42 for predicting no change", "least_change_taken_as_resolved": "0.95 eV"}}}, "warnings": ["Nothing tests how far the two crystals would react in time, or whether this interface could be grown. Other faces, endings or oxygen contents can give very different values."], "substrate": {"formula": "KAuO2", "space_group": "Pmmm", "lattice_lengths_A": [3.025, 3.519, 5.806], "face": "(011)", "cells_in_the_ending": 1, "outer_planes_before_relaxing": "O, KAu at 0.7 Å, O at 1.4 Å", "on_the_relaxed_bare_face": "each element's outermost atom lies at a depth of 0.0 Å for O, 0.5 Å for Au and 0.5 Å for K", "hse06_gap_eV": 2.9, "r2scan_rvv10_gap_without_spin_orbit_coupling_eV": 1.52, "spin_orbit_coupling_included": true, "bare_ionisation_energy_eV": 6.01, "bare_electron_affinity_eV": 3.11}, "film": {"formula": "Ag2GeO3", "space_group": "P2_12_12_1", "lattice_lengths_A": [4.652, 6.931, 10.489], "face": "(001)", "cells_in_the_ending": 1, "outer_planes_before_relaxing": "AgO, Ag at 1.1 Å, GeO₂ at 1.8 Å, GeO₂ at 2.9 Å", "on_the_relaxed_bare_face": "each element's outermost atom lies at a depth of 0.0 Å for O, 0.5 Å for Ag and 1.5 Å for Ge", "note": "The lattice lengths are the unstrained crystal's, and the bare levels the strained film's.", "hse06_gap_eV": 1.24, "r2scan_rvv10_gap_without_spin_orbit_coupling_eV": 0.4, "spin_orbit_coupling_included": true, "bare_ionisation_energy_eV": 6.75, "bare_electron_affinity_eV": 5.51}, "fit": "2 cells of Ag₂GeO₃(001) on 3 of KAuO₂(011), with [010] along [01-1], in 61.6 Å² and 216 atoms; the film is strained by −2.0% and −2.5% in the plane and +3.2% along its normal", "values": {"valence_offset_eV": 0.63, "conduction_offset_eV": -1.03, "work_of_separation_J_per_m2": 1.25, "shortest_distance_across_A": 2.21, "interface_dipole_eV": 1.37, "alignment": "straddling (type I), with the lower conduction edge in Ag₂GeO₃ and the higher valence edge in Ag₂GeO₃"}, "standard_errors": {}, "definitions": {"valence_offset_eV": "The film's valence edge less the substrate's.", "conduction_offset_eV": "The film's conduction edge less the substrate's.", "work_of_separation_J_per_m2": "The energy to part the interface into two relaxed slabs, with the film still strained.", "shortest_distance_across_A": "The shortest distance between an atom of the substrate and one of the film.", "interface_dipole_eV": "How far joining raises the film's levels against the substrate's, from where a common vacuum level puts them."}, "search": ["the learned potential PET-MAD, with D3's dispersion, relaxed 32 placings, and has a work of separation of 1.31 J/m² for this one", "KAuO₂ ends, before relaxing and in one cell of its face, in O, KAu at 0.7 Å, O at 1.4 Å", "Ag₂GeO₃ ends, before relaxing and in one cell of its face, in AgO, Ag at 1.1 Å, GeO₂ at 1.8 Å, GeO₂ at 2.9 Å", "Ag₂GeO₃ is chiral, and the search may have laid it in either hand"], "other_endings": [], "bonding": "shortest distance across 2.21 Å (Ag–O, the film's atom first); contacts within 1.17 times their covalent radii and 0.7 Å of both atoms' shortest: Ag–O 4.9 per nm² at 2.21–2.43 Å, O–K 8.1 per nm² at 2.56–2.97 Å, Ag–Au 3.2 per nm² at 2.83–2.92 Å, Ge–K 1.6 per nm² at 3.36 Å", "structure": {"cell_A": [[0.0, 6.789, 0.0], [-9.075, 0.0, 0.0], [0.0, 0.0, 64.0]], "symbols": "O K Au O O K Au O O K Au O O K Au O O K Au O O K Au O O K Au O O K Au O O K Au O O K Au O O K Au O O K Au O O K Au O O K Au O O K Au O O K Au O O K Au O O K Au O O K Au O O K Au O O K Au O O K Au O O K Au O O K Au O Ag O Ag Ge O O O O Ge Ag O Ag Ag O Ag Ge O O O O Ge Ag O Ag Ag O Ag Ge O O O O Ge Ag O Ag Ag O Ag Ge O O O O Ge Ag O Ag Ag O Ag Ge O O O O Ge Ag O Ag Ag O Ag Ge O O O O Ge Ag O Ag Ag O Ag Ge O O O O Ge Ag O Ag Ag O Ag Ge O O O O Ge Ag O Ag Ag O Ag Ge O O O O Ge Ag O Ag Ag O Ag Ge O O O O Ge Ag O Ag", "substrate_atoms": 96, "positions_from_the_learned_potential_A": [[-4.53, 1.45, 7.01], [-6.04, 6.14, 7.57], [-6.05, 2.68, 7.47], [-4.53, 3.92, 7.97], [-4.54, 6.4, 9.91], [-6.05, 4.16, 10.49], [-6.05, 0.76, 10.56], [-4.54, 1.93, 11.19], [-4.54, 4.59, 12.83], [-6.05, 2.33, 13.52], [-6.05, 5.73, 13.52], [-4.54, 0.08, 14.21], [-4.54, 2.76, 15.84], [-6.05, 0.51, 16.53], [-6.05, 3.9, 16.53], [-4.54, 5.04, 17.22], [-4.54, 0.94, 18.85], [-6.05, 5.47, 19.54], [-6.05, 2.08, 19.54], [-4.54, 3.22, 20.23], [-4.54, 5.9, 21.86], [-6.05, 3.65, 22.55], [-6.05, 0.25, 22.55], [-4.54, 1.4, 23.24], [-4.54, 4.07, 24.89], [-6.05, 1.76, 25.6], [-6.05, 5.21, 25.59], [-4.53, 6.35, 26.25], [-4.55, 2.3, 27.86], [-5.91, 0.12, 29.34], [-6.06, 3.47, 28.51], [-4.54, 4.58, 29.24], [-1.51, 1.45, 7.01], [-3.02, 6.14, 7.57], [-3.02, 2.68, 7.47], [-1.51, 3.92, 7.97], [-1.51, 6.4, 9.91], [-3.02, 4.16, 10.49], [-3.02, 0.76, 10.56], [-1.51, 1.93, 11.19], [-1.51, 4.59, 12.83], [-3.02, 2.33, 13.52], [-3.02, 5.73, 13.52], [-1.51, 0.08, 14.21], [-1.51, 2.76, 15.84], [-3.02, 0.51, 16.53], [-3.02, 3.9, 16.53], [-1.51, 5.04, 17.22], [-1.51, 0.94, 18.85], [-3.02, 5.47, 19.54], [-3.02, 2.08, 19.54], [-1.51, 3.22, 20.23], [-1.51, 5.9, 21.86], [-3.02, 3.65, 22.55], [-3.02, 0.25, 22.55], [-1.51, 1.4, 23.24], [-1.51, 4.07, 24.86], [-3.03, 1.82, 25.53], [-3.02, 5.22, 25.55], [-1.51, 6.37, 26.22], [-1.51, 2.29, 27.89], [-3.02, 0.02, 28.48], [-3.04, 3.44, 28.54], [-1.54, 4.62, 29.21], [-7.56, 1.45, 7.01], [-9.07, 6.14, 7.57], [-9.07, 2.68, 7.47], [-7.56, 3.92, 7.97], [-7.56, 6.4, 9.91], [-9.07, 4.16, 10.49], [-9.07, 0.76, 10.56], [-7.56, 1.93, 11.19], [-7.56, 4.59, 12.83], [0.0, 2.33, 13.52], [0.0, 5.73, 13.52], [-7.56, 0.08, 14.21], [-7.56, 2.76, 15.84], [0.0, 0.51, 16.53], [0.0, 3.9, 16.53], [-7.56, 5.04, 17.22], [-7.56, 0.94, 18.85], [0.0, 5.47, 19.54], [0.0, 2.08, 19.54], [-7.56, 3.22, 20.23], [-7.56, 5.9, 21.86], [0.0, 3.65, 22.55], [0.0, 0.25, 22.55], [-7.56, 1.4, 23.24], [-7.56, 4.07, 24.88], [-9.07, 1.83, 25.52], [-9.07, 5.22, 25.55], [-7.57, 6.36, 26.23], [-7.58, 2.34, 27.82], [-8.99, 0.02, 28.5], [-0.01, 3.48, 28.52], [-7.56, 4.62, 29.2], [-2.79, 4.34, 56.49], [-1.3, 5.81, 56.99], [-0.52, 2.67, 55.7], [-0.65, 6.05, 55.44], [-4.07, 0.65, 55.29], [-4.35, 4.6, 54.91], [-2.17, 2.41, 54.16], [-1.78, 6.31, 54.05], [-2.91, 0.89, 53.93], [-3.22, 4.32, 53.14], [-3.65, 0.77, 52.34], [-0.61, 2.46, 52.11], [-5.02, 5.89, 51.7], [-1.95, 4.18, 51.43], [-2.35, 0.87, 50.51], [-2.71, 4.26, 49.85], [-3.82, 2.87, 49.78], [-3.48, 5.78, 49.58], [-1.21, 1.09, 48.71], [-1.55, 4.0, 48.52], [-4.97, 2.6, 48.45], [-4.62, 5.98, 47.78], [-4.22, 2.69, 46.87], [-2.72, 1.0, 46.68], [-2.86, 4.4, 46.21], [-1.37, 6.08, 46.02], [-0.97, 2.59, 45.1], [-0.61, 6.0, 44.44], [-4.04, 0.6, 44.36], [-4.37, 4.48, 44.18], [-2.11, 2.38, 43.3], [-1.77, 6.26, 43.11], [-2.88, 0.86, 43.03], [-3.24, 4.27, 42.38], [-3.64, 0.77, 41.46], [-0.6, 2.47, 41.26], [-4.99, 5.86, 40.8], [-1.95, 4.18, 40.61], [-2.35, 0.87, 39.69], [-2.71, 4.26, 39.03], [-3.82, 2.87, 38.96], [-3.48, 5.78, 38.76], [-1.21, 1.09, 37.89], [-1.55, 4.0, 37.7], [-4.97, 2.6, 37.62], [-4.62, 5.98, 36.96], [-4.13, 2.71, 36.1], [-2.68, 1.0, 35.84], [-2.86, 4.44, 35.33], [-1.34, 6.09, 35.16], [-0.88, 2.64, 34.36], [-0.57, 6.07, 33.58], [-3.99, 0.6, 33.63], [-4.21, 4.53, 33.16], [-2.13, 2.46, 32.64], [-1.71, 6.46, 32.26], [-2.95, 0.97, 32.23], [-2.52, 4.42, 31.4], [-3.79, 1.04, 30.75], [-0.55, 2.42, 31.04], [-7.32, 4.34, 56.49], [-5.84, 5.81, 56.99], [-5.06, 2.67, 55.7], [-5.19, 6.05, 55.44], [-8.61, 0.65, 55.29], [-8.89, 4.6, 54.91], [-6.7, 2.41, 54.16], [-6.32, 6.31, 54.05], [-7.45, 0.89, 53.93], [-7.75, 4.32, 53.14], [-8.19, 0.77, 52.34], [-5.15, 2.46, 52.11], [-0.49, 5.89, 51.7], [-6.49, 4.18, 51.43], [-6.89, 0.87, 50.51], [-7.24, 4.26, 49.85], [-8.35, 2.87, 49.78], [-8.02, 5.78, 49.58], [-5.75, 1.09, 48.71], [-6.08, 4.0, 48.52], [-0.43, 2.6, 48.45], [-0.08, 5.98, 47.78], [-8.76, 2.69, 46.87], [-7.26, 1.0, 46.68], [-7.4, 4.4, 46.21], [-5.9, 6.08, 46.02], [-5.5, 2.59, 45.1], [-5.15, 6.0, 44.44], [-8.58, 0.6, 44.36], [-8.91, 4.48, 44.18], [-6.65, 2.38, 43.3], [-6.31, 6.26, 43.11], [-7.42, 0.86, 43.03], [-7.77, 4.27, 42.38], [-8.18, 0.77, 41.46], [-5.14, 2.47, 41.26], [-0.45, 5.86, 40.8], [-6.49, 4.18, 40.61], [-6.89, 0.87, 39.69], [-7.24, 4.26, 39.03], [-8.35, 2.87, 38.96], [-8.02, 5.78, 38.76], [-5.75, 1.09, 37.89], [-6.08, 4.0, 37.7], [-0.43, 2.6, 37.62], [-0.08, 5.98, 36.96], [-8.67, 2.69, 36.1], [-7.19, 0.95, 35.83], [-7.4, 4.41, 35.36], [-5.84, 5.99, 35.13], [-5.4, 2.64, 34.37], [-5.06, 5.96, 33.56], [-8.49, 0.65, 33.62], [-8.86, 4.57, 33.27], [-6.61, 2.47, 32.63], [-6.24, 6.33, 32.27], [-7.35, 0.94, 32.27], [-7.71, 4.42, 31.4], [-8.07, 0.89, 30.71], [-4.97, 3.14, 31.17]], "relaxed_positions_A": [[-4.53, 1.45, 7.01], [-6.04, 6.14, 7.57], [-6.05, 2.68, 7.47], [-4.53, 3.92, 7.97], [-4.54, 6.4, 9.91], [-6.05, 4.16, 10.49], [-6.05, 0.76, 10.56], [-4.54, 1.93, 11.19], [-4.54, 4.59, 12.83], [-6.05, 2.33, 13.52], [-6.05, 5.73, 13.52], [-4.54, 0.08, 14.21], [-4.54, 2.76, 15.84], [-6.05, 0.51, 16.53], [-6.05, 3.9, 16.53], [-4.54, 5.04, 17.22], [-4.54, 0.94, 18.85], [-6.05, 5.47, 19.54], [-6.05, 2.08, 19.54], [-4.54, 3.22, 20.23], [-4.54, 5.9, 21.86], [-6.05, 3.65, 22.55], [-6.05, 0.25, 22.55], [-4.54, 1.4, 23.24], [-4.53, 4.07, 24.89], [-6.05, 1.77, 25.59], [-6.04, 5.22, 25.58], [-4.52, 6.35, 26.26], [-4.56, 2.29, 27.86], [-5.91, 0.12, 29.34], [-6.06, 3.45, 28.51], [-4.54, 4.55, 29.25], [-1.51, 1.45, 7.01], [-3.02, 6.14, 7.57], [-3.02, 2.68, 7.47], [-1.51, 3.92, 7.97], [-1.51, 6.4, 9.91], [-3.02, 4.16, 10.49], [-3.02, 0.76, 10.56], [-1.51, 1.93, 11.19], [-1.51, 4.59, 12.83], [-3.02, 2.33, 13.52], [-3.02, 5.73, 13.52], [-1.51, 0.08, 14.21], [-1.51, 2.76, 15.84], [-3.02, 0.51, 16.53], [-3.02, 3.9, 16.53], [-1.51, 5.04, 17.22], [-1.51, 0.94, 18.85], [-3.02, 5.47, 19.54], [-3.02, 2.08, 19.54], [-1.51, 3.22, 20.23], [-1.51, 5.9, 21.86], [-3.02, 3.65, 22.55], [-3.02, 0.25, 22.55], [-1.51, 1.4, 23.24], [-1.51, 4.08, 24.86], [-3.03, 1.83, 25.53], [-3.02, 5.22, 25.56], [-1.5, 6.37, 26.22], [-1.51, 2.29, 27.89], [-3.01, 0.0, 28.49], [-3.04, 3.42, 28.54], [-1.54, 4.6, 29.22], [-7.56, 1.45, 7.01], [-9.07, 6.14, 7.57], [-9.07, 2.68, 7.47], [-7.56, 3.92, 7.97], [-7.56, 6.4, 9.91], [-9.07, 4.16, 10.49], [-9.07, 0.76, 10.56], [-7.56, 1.93, 11.19], [-7.56, 4.59, 12.83], [0.0, 2.33, 13.52], [0.0, 5.73, 13.52], [-7.56, 0.08, 14.21], [-7.56, 2.76, 15.84], [0.0, 0.51, 16.53], [0.0, 3.9, 16.53], [-7.56, 5.04, 17.22], [-7.56, 0.94, 18.85], [0.0, 5.47, 19.54], [0.0, 2.08, 19.54], [-7.56, 3.22, 20.23], [-7.56, 5.9, 21.86], [0.0, 3.65, 22.55], [0.0, 0.25, 22.55], [-7.56, 1.4, 23.24], [-7.55, 4.08, 24.87], [-9.07, 1.83, 25.52], [-9.07, 5.22, 25.55], [-7.56, 6.36, 26.24], [-7.58, 2.35, 27.81], [-8.98, 0.02, 28.5], [-0.01, 3.46, 28.53], [-7.56, 4.62, 29.19], [-2.81, 4.34, 56.48], [-1.33, 5.81, 56.98], [-0.54, 2.68, 55.68], [-0.68, 6.05, 55.43], [-4.09, 0.65, 55.28], [-4.37, 4.61, 54.9], [-2.19, 2.41, 54.15], [-1.81, 6.32, 54.04], [-2.93, 0.89, 53.92], [-3.24, 4.32, 53.13], [-3.68, 0.77, 52.33], [-0.64, 2.46, 52.1], [-5.05, 5.89, 51.68], [-1.98, 4.18, 51.42], [-2.38, 0.88, 50.5], [-2.73, 4.26, 49.84], [-3.84, 2.87, 49.77], [-3.5, 5.78, 49.57], [-1.23, 1.09, 48.7], [-1.57, 4.0, 48.51], [-5.0, 2.6, 48.44], [-4.64, 5.99, 47.77], [-4.24, 2.69, 46.86], [-2.74, 1.01, 46.67], [-2.89, 4.4, 46.2], [-1.39, 6.09, 46.01], [-0.99, 2.59, 45.09], [-0.64, 6.0, 44.43], [-4.06, 0.61, 44.35], [-4.4, 4.49, 44.17], [-2.13, 2.38, 43.28], [-1.8, 6.26, 43.1], [-2.91, 0.87, 43.02], [-3.26, 4.27, 42.37], [-3.66, 0.78, 41.45], [-0.62, 2.47, 41.25], [-5.01, 5.86, 40.79], [-1.98, 4.18, 40.59], [-2.38, 0.88, 39.68], [-2.73, 4.26, 39.02], [-3.84, 2.87, 38.95], [-3.5, 5.78, 38.75], [-1.23, 1.09, 37.88], [-1.57, 4.0, 37.69], [-5.0, 2.6, 37.61], [-4.64, 5.99, 36.95], [-4.14, 2.71, 36.09], [-2.68, 0.98, 35.86], [-2.88, 4.44, 35.32], [-1.35, 6.07, 35.13], [-0.88, 2.65, 34.35], [-0.56, 6.07, 33.57], [-3.99, 0.58, 33.64], [-4.2, 4.52, 33.14], [-2.16, 2.47, 32.66], [-1.69, 6.48, 32.24], [-2.96, 0.97, 32.24], [-2.5, 4.44, 31.41], [-3.79, 1.05, 30.75], [-0.55, 2.43, 31.1], [-7.35, 4.34, 56.48], [-5.86, 5.81, 56.98], [-5.08, 2.68, 55.68], [-5.22, 6.05, 55.43], [-8.63, 0.65, 55.28], [-8.91, 4.61, 54.9], [-6.73, 2.41, 54.15], [-6.34, 6.32, 54.04], [-7.47, 0.89, 53.92], [-7.78, 4.32, 53.13], [-8.21, 0.77, 52.33], [-5.17, 2.46, 52.1], [-0.51, 5.89, 51.68], [-6.52, 4.18, 51.42], [-6.92, 0.88, 50.5], [-7.27, 4.26, 49.84], [-8.38, 2.87, 49.77], [-8.04, 5.78, 49.57], [-5.77, 1.09, 48.7], [-6.11, 4.0, 48.51], [-0.46, 2.6, 48.44], [-0.11, 5.99, 47.77], [-8.78, 2.69, 46.86], [-7.28, 1.01, 46.67], [-7.42, 4.4, 46.2], [-5.93, 6.09, 46.01], [-5.53, 2.59, 45.09], [-5.18, 6.0, 44.43], [-8.6, 0.61, 44.35], [-8.93, 4.49, 44.17], [-6.67, 2.38, 43.28], [-6.33, 6.26, 43.1], [-7.44, 0.87, 43.02], [-7.8, 4.27, 42.37], [-8.2, 0.78, 41.45], [-5.16, 2.47, 41.25], [-0.48, 5.86, 40.79], [-6.52, 4.18, 40.59], [-6.92, 0.88, 39.68], [-7.27, 4.26, 39.02], [-8.38, 2.87, 38.95], [-8.04, 5.78, 38.75], [-5.77, 1.09, 37.88], [-6.11, 4.0, 37.69], [-0.46, 2.6, 37.61], [-0.11, 5.99, 36.95], [-8.68, 2.68, 36.09], [-7.19, 0.93, 35.85], [-7.43, 4.4, 35.34], [-5.86, 5.96, 35.11], [-5.41, 2.63, 34.36], [-5.07, 5.95, 33.54], [-8.47, 0.64, 33.61], [-8.87, 4.57, 33.24], [-6.61, 2.48, 32.63], [-6.23, 6.33, 32.25], [-7.34, 0.95, 32.26], [-7.71, 4.44, 31.38], [-8.07, 0.92, 30.71], [-4.96, 3.16, 31.2]], "largest_force_eV_per_A": 0.029}, "run_times": ["structure search with the learned potential PET-MAD and D3 (216 atoms): 583 s on 16 vCPUs (AMD EPYC).", "r²SCAN+rVV10 potentials and edges of a bulk crystal in our DFT code, 2 runs (4 to 24 atoms): 5 to 10 s each on 16 vCPUs (AMD EPYC).", "HSE06 band edges of a bulk crystal in our DFT code (4 atoms): 8 s on 16 vCPUs (Intel Xeon).", "HSE06 band edges of a bulk crystal in our DFT code (24 atoms): 21 s on 60 vCPUs (AMD EPYC).", "r²SCAN+rVV10 relaxation of a slab in our DFT code, 3 runs (96 to 216 atoms): 124 to 1,079 s each on 16 vCPUs (AMD EPYC, Intel Xeon).", "r²SCAN+rVV10 single point of a slab in our DFT code (216 atoms): 405 s on 60 vCPUs (AMD EPYC).", "r²SCAN+rVV10 single point of a slab in our DFT code, 2 runs (96 to 120 atoms): 171 to 204 s each on 16 vCPUs (AMD EPYC, Intel Xeon)."]}